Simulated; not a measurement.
{"material": "P4/mbm Hf₃Ge₂(100) on Pmn2₁ Cu₂CdSiSe₄(010)", "family": "metals on semiconductors and insulators", "design": {"substrate": "Cu2CdSiSe4", "film": "Hf3Ge2", "fit": 1}, "method": "One abrupt interface between two stoichiometric slabs in vacuum, at 0 K, with the film strained to the substrate. Indices are on the axes of each space group's standard setting. Each crystal was relaxed beforehand in r²SCAN+rVV10 in VASP. The learned potential PET-MAD ranked its faces and endings, and with D3 chose the arrangement, and but for magnetic metals and some other magnets set the film's thinning and inner displacements and each slab's far face, which DFT holds as they are. r²SCAN+rVV10 in our DFT code (PAW, 480 eV, dipole correction) relaxed up to 6 Å on each side of the interface, and the same atoms of each slab alone, for up to three pairs of endings. The values are those of the pair with the highest work of separation less the cost of its two cuts, which is the potential's less what the bare slabs gain in DFT. Band edges are those of the unstrained bulk crystals in HSE06, plus any spin–orbit shift from r²SCAN in VASP, lined up by the atoms' potentials in each slab's middle, and followed to the interface along any field there.", "check_against_measurements": {"summary": "The barriers were compared with published measurements on 249 pairs, whatever face was measured and with a pair's two barriers related by its measured gap, and were 0.45 eV off for electrons and 0.53 for holes (root mean square), with the largest misses on wide gaps. Their differences between two substrates under one metal beat predicting none, though for electrons only narrowly without the gaps of over 5 eV, but those between two metals on one substrate didn't: they were 0.44 eV off against 0.38, though 70% of those measured at 0.2 eV or more had the right sign. The works were compared with those of 62 pairs, mostly from liquid drops on ceramics or glass and then raised by 28% (the median by which the solid metals' calculated surface energies exceed their liquids' measured surface tensions), and were 0.76 J/m² too high on average, most of all on nitrides, SiC and diamond, and their differences were worse than predicting none (1.04 against 0.54 J/m²). The dipole is unchecked. Where two metals' barriers were calculated to differ by 0.65 eV or more, the measured difference was typically a third of that, so a ranking of metals is the calculation's, and may not hold in real contacts. The 25 electron barriers that were calculated at 0.6 eV or less, with 1.5 eV or more for holes, were 0.5 eV too low on average. About a fifth of the library was added after this comparison: most of its magnets, ordered alloys and semimetals, every crystal of over 24 atoms, and those with Pr, Nd or a noble gas. Eleven electron barriers with those metals, seven of them Cr's, were then 0.77 eV off, or 0.43 without Cr on BN, which was 2.2 eV too low. Three more were stopped unfinished.", "properties": {"electron barrier": {"bar": "missed, with an error in a change of substrate of 0.63 eV, against a bar of 0.40 and 1.31 for predicting no change", "least_change_taken_as_resolved": "0.65 eV"}, "hole barrier": {"bar": "missed, with an error in a change of substrate of 0.80 eV, against a bar of 0.40 and 1.71 for predicting no change", "least_change_taken_as_resolved": "0.8 eV"}}, "failed": {"a barrier's change between two metals on one substrate": "an error of 0.44 eV, against a bar of 0.40 and 0.38 for predicting no change", "work of separation": "an error in a change of 1.04 J/m², against a bar of 0.45 and 0.54 for predicting no change"}}, "known_limit": "Against measurements of liquid metals on crystals with a gap, this method's works of separation did worse than predicting no change. They are those of ideal, clean faces, and can be many times the measured ones, above all on diamond, SiC and nitrides.", "warnings": ["Nothing tests how far the two crystals would react in time, or whether this interface could be grown. Other faces, endings or oxygen contents can give very different values."], "caution": "Some of these results are doubtful; see the notes after them.", "substrate": {"formula": "Cu2CdSiSe4", "space_group": "Pmn2_1", "lattice_lengths_A": [7.989, 6.775, 6.556], "face": "(010)", "cells_in_the_ending": 1, "outer_planes_before_relaxing": "Cu₂Se₂, SiSe at 1.0 Å, CdSe at 1.3 Å", "on_the_relaxed_bare_face": "each element's outermost atom lies at a depth of 0.0 Å for Se, 0.8 Å for Cu, 1.2 Å for Si and 1.3 Å for Cd", "hse06_gap_eV": 1.57, "r2scan_rvv10_gap_without_spin_orbit_coupling_eV": 0.8, "spin_orbit_coupling_included": true, "bare_ionisation_energy_eV": 5.58, "bare_electron_affinity_eV": 4.01}, "film": {"formula": "Hf3Ge2", "space_group": "P4/mbm", "lattice_lengths_A": [7.088, 7.088, 3.684], "face": "(100)", "cells_in_the_ending": 1, "outer_planes_before_relaxing": "Hf, HfGe at 1.1 Å, HfGe at 2.5 Å", "on_the_relaxed_bare_face": "each element's outermost atom lies at a depth of 0.0 Å for Hf and 0.7 Å for Ge", "note": "The lattice lengths are the unstrained crystal's, and the bare levels the strained film's.", "bare_work_function_eV": 3.35}, "fit": "4 cells of Hf₃Ge₂(100) on 2 of Cu₂CdSiSe₄(010), with [01-1] along [100], in 104.8 Å² and 208 atoms; the film is strained by +4.8% and −4.3% in the plane and +0.0% along its normal", "values": {"electron_barrier_eV": 0.47, "hole_barrier_eV": 1.11, "work_of_separation_J_per_m2": 2.05, "shortest_distance_across_A": 2.35, "interface_dipole_eV": -1.13}, "standard_errors": {}, "definitions": {"electron_barrier_eV": "The substrate's conduction edge less the Fermi level.", "hole_barrier_eV": "The Fermi level less the substrate's valence edge.", "work_of_separation_J_per_m2": "The energy to part the interface into two relaxed slabs, with the film still strained.", "shortest_distance_across_A": "The shortest distance between an atom of the substrate and one of the film.", "interface_dipole_eV": "How far joining raises the film's levels against the substrate's, from where a common vacuum level puts them."}, "search": ["the learned potential PET-MAD, with D3's dispersion, relaxed 32 placings of 2 pairs of endings, and has a work of separation of 2.08 J/m² for this one", "Cu₂CdSiSe₄ ends, before relaxing and in one cell of its face, in Cu₂Se₂, SiSe at 1.0 Å, CdSe at 1.3 Å", "Hf₃Ge₂ ends, before relaxing and in one cell of its face, in Hf, HfGe at 1.1 Å, HfGe at 2.5 Å"], "other_endings": ["in the same DFT with Hf₃Ge₂ ending in HfGe, HfGe at 1.6 Å, Hf at 2.6 Å, which ranks 1.11 J/m² behind: electron barrier 0.56 eV, hole barrier 1.02 eV, dipole −0.41 eV and work of separation 0.95 J/m², with a bare work function of 4.16 eV for Hf₃Ge₂ and Ge–Cu nearest across (its joined cell's furthest atom, of Cu, moved 2.96 Å; less sure, for a rearranged joined cell and the start of a reaction or of mixing)"], "bonding": "shortest distance across 2.35 Å (Ge–Cu, the film's atom first); contacts within 1.17 times their covalent radii and 0.7 Å of both atoms' shortest: Ge–Cu 1.9 per nm² at 2.35–2.37 Å, Ge–Si 1.0 per nm² at 2.40 Å, Hf–Se 10.5 per nm² at 2.64–2.96 Å, Hf–Cu 7.6 per nm² at 2.70–3.01 Å, Hf–Si 1.0 per nm² at 2.75 Å", "structure": {"cell_A": [[0.0, 7.989, 0.0], [-13.113, 0.0, 0.0], [0.0, 0.0, 53.76]], "symbols": "Se Se Cu Cu Se Si Cd Se Se Cd Si Se Cu Cu Se Se Se Se Cu Cu Se Si Cd Se Se Cd Si Se Cu Cu Se Se Se Se Cu Cu Se Si Cd Se Se Cd Si Se Cu Cu Se Se Se Se Cu Cu Se Si Cd Se Se Cd Si Se Cu Cu Se Se Se Se Cu Cu Se Si Cd Se Se Cd Si Se Cu Cu Se Se Se Se Cu Cu Se Si Cd Se Se Cd Si Se Cu Cu Se Se Se Se Cu Cu Se Si Cd Se Se Cd Si Se Cu Cu Se Se Se Se Cu Cu Se Si Cd Se Se Cd Si Se Cu Cu Se Se Ge Hf Hf Ge Hf Ge Hf Hf Ge Hf Ge Hf Hf Ge Hf Ge Hf Hf Ge Hf Ge Hf Hf Ge Hf Ge Hf Hf Ge Hf Ge Hf Hf Ge Hf Ge Hf Hf Ge Hf Ge Hf Hf Ge Hf Ge Hf Hf Ge Hf Ge Hf Hf Ge Hf Ge Hf Hf Ge Hf Ge Hf Hf Ge Hf Ge Hf Hf Ge Hf Ge Hf Hf Ge Hf Ge Hf Hf Ge Hf", "substrate_atoms": 128, "positions_from_the_learned_potential_A": [[-0.84, 2.19, 7.02], [-0.84, 5.81, 7.03], [-3.0, 2.04, 7.86], [-3.0, 5.95, 7.87], [-4.31, 3.99, 7.85], [-0.06, 4.0, 8.18], [-0.14, 0.01, 8.36], [-4.0, 7.99, 8.46], [-0.65, 4.0, 10.41], [-3.31, 3.99, 10.36], [-3.32, 0.0, 10.64], [-1.04, 0.0, 10.84], [-6.56, 2.01, 11.6], [-6.56, 5.98, 11.6], [-4.17, 1.82, 11.72], [-4.17, 6.17, 11.72], [-0.89, 2.17, 13.85], [-0.89, 5.81, 13.85], [-3.28, 1.99, 13.98], [-3.28, 6.0, 13.98], [-4.32, 3.99, 14.77], [-0.05, 3.99, 14.97], [-0.02, 0.0, 15.14], [-3.93, 0.0, 15.16], [-0.65, 3.99, 17.18], [-3.3, 3.99, 17.21], [-3.33, 0.0, 17.38], [-1.04, 0.0, 17.58], [-6.56, 2.01, 18.37], [-6.56, 5.98, 18.37], [-4.17, 1.82, 18.5], [-4.17, 6.17, 18.5], [-0.89, 2.17, 20.62], [-0.89, 5.81, 20.62], [-3.28, 1.99, 20.75], [-3.28, 6.0, 20.75], [-4.32, 3.99, 21.54], [-0.05, 3.99, 21.74], [-0.02, 0.0, 21.92], [-3.93, 0.0, 21.94], [-0.65, 3.99, 23.96], [-3.3, 3.99, 23.98], [-3.33, 0.0, 24.15], [-1.04, 0.0, 24.35], [-6.56, 2.01, 25.14], [-6.56, 5.98, 25.14], [-4.17, 1.82, 25.27], [-4.17, 6.17, 25.27], [-0.89, 2.17, 27.4], [-0.89, 5.81, 27.4], [-3.25, 2.02, 27.5], [-3.27, 6.08, 27.52], [-4.24, 4.03, 28.33], [-0.0, 3.99, 28.5], [-12.79, 0.0, 28.41], [-4.18, 0.08, 28.51], [-0.78, 3.95, 30.87], [-3.49, 3.86, 30.84], [-3.43, 7.93, 30.61], [-1.17, 7.85, 30.79], [-6.57, 2.27, 32.21], [-7.76, 5.7, 32.3], [-4.1, 1.6, 32.15], [-4.59, 6.2, 31.62], [-7.4, 2.19, 7.02], [-7.39, 5.81, 7.03], [-9.56, 2.04, 7.86], [-9.56, 5.95, 7.87], [-10.87, 3.99, 7.85], [-6.61, 4.0, 8.18], [-6.7, 0.01, 8.36], [-10.55, 7.99, 8.46], [-7.2, 4.0, 10.41], [-9.87, 3.99, 10.36], [-9.88, 0.0, 10.64], [-7.6, 0.0, 10.84], [-13.11, 2.01, 11.6], [-13.11, 5.98, 11.6], [-10.73, 1.82, 11.72], [-10.73, 6.17, 11.72], [-7.45, 2.17, 13.85], [-7.45, 5.81, 13.85], [-9.83, 1.99, 13.98], [-9.83, 6.0, 13.98], [-10.87, 3.99, 14.77], [-6.61, 3.99, 14.97], [-6.58, 0.0, 15.14], [-10.49, 0.0, 15.16], [-7.21, 3.99, 17.18], [-9.86, 3.99, 17.21], [-9.89, 0.0, 17.38], [-7.59, 0.0, 17.58], [-13.11, 2.01, 18.37], [-13.11, 5.98, 18.37], [-10.73, 1.82, 18.5], [-10.73, 6.17, 18.5], [-7.45, 2.17, 20.62], [-7.45, 5.81, 20.62], [-9.83, 1.99, 20.75], [-9.83, 6.0, 20.75], [-10.87, 3.99, 21.54], [-6.61, 3.99, 21.74], [-6.58, 0.0, 21.92], [-10.49, 0.0, 21.94], [-7.21, 3.99, 23.96], [-9.86, 3.99, 23.98], [-9.89, 0.0, 24.15], [-7.59, 0.0, 24.35], [-13.11, 2.01, 25.14], [-13.11, 5.98, 25.14], [-10.73, 1.82, 25.27], [-10.73, 6.17, 25.27], [-7.45, 2.17, 27.4], [-7.45, 5.81, 27.4], [-9.96, 1.83, 27.52], [-9.85, 6.17, 27.5], [-10.88, 4.09, 28.25], [-6.55, 3.99, 28.43], [-6.9, 7.98, 28.93], [-10.31, 7.95, 28.98], [-7.27, 3.9, 30.62], [-9.59, 2.51, 30.03], [-11.33, 6.7, 32.58], [-7.78, 0.06, 31.5], [-0.71, 1.78, 32.12], [-0.43, 6.05, 32.19], [-11.23, 1.77, 31.94], [-10.04, 4.82, 32.16], [-11.16, 6.25, 46.74], [-11.89, 0.84, 46.29], [-0.33, 6.06, 45.32], [-9.5, 1.2, 45.15], [-10.75, 6.96, 44.09], [-11.98, 4.73, 43.22], [-11.32, 1.92, 42.97], [-12.96, 6.91, 41.8], [-10.33, 7.74, 41.53], [-12.39, 3.96, 40.59], [-11.17, 6.18, 39.67], [-11.81, 1.01, 39.39], [-0.34, 6.01, 38.24], [-9.52, 1.19, 37.99], [-10.77, 6.95, 37.09], [-11.96, 4.73, 36.03], [-11.33, 1.92, 35.9], [-12.97, 6.93, 34.77], [-10.33, 7.73, 34.51], [-12.29, 3.89, 33.34], [-1.32, 0.26, 46.74], [-2.06, 2.84, 46.29], [-3.61, 0.07, 45.32], [-12.78, 3.19, 45.15], [-0.92, 0.97, 44.09], [-2.15, 6.73, 43.22], [-1.49, 3.91, 42.97], [-3.13, 0.92, 41.8], [-0.5, 1.74, 41.53], [-2.55, 5.96, 40.59], [-1.33, 0.18, 39.67], [-1.98, 3.01, 39.39], [-3.62, 0.02, 38.26], [-12.8, 3.2, 37.98], [-0.92, 0.99, 37.08], [-2.16, 6.79, 36.11], [-1.5, 3.94, 35.88], [-3.09, 1.02, 34.73], [-0.49, 1.74, 34.45], [-2.75, 6.03, 33.55], [-4.6, 2.26, 46.74], [-5.34, 4.83, 46.29], [-6.88, 2.07, 45.32], [-2.94, 5.19, 45.15], [-4.19, 2.97, 44.09], [-5.42, 0.74, 43.22], [-4.77, 5.91, 42.97], [-6.41, 2.92, 41.8], [-3.78, 3.74, 41.53], [-5.83, 7.95, 40.59], [-4.61, 2.18, 39.67], [-5.26, 5.0, 39.39], [-6.89, 2.01, 38.24], [-2.96, 5.18, 37.99], [-4.18, 2.96, 37.06], [-5.41, 0.75, 36.06], [-4.76, 5.93, 35.92], [-6.38, 2.99, 34.83], [-3.8, 3.77, 34.45], [-5.93, 7.93, 33.44], [-7.88, 4.25, 46.74], [-8.61, 6.83, 46.29], [-10.16, 4.06, 45.32], [-6.22, 7.19, 45.15], [-7.47, 4.97, 44.09], [-8.7, 2.73, 43.22], [-8.04, 7.91, 42.97], [-9.68, 4.91, 41.8], [-7.06, 5.74, 41.53], [-9.11, 1.96, 40.59], [-7.89, 4.18, 39.67], [-8.54, 7.0, 39.39], [-10.18, 4.01, 38.24], [-6.24, 7.19, 38.0], [-7.47, 4.95, 37.1], [-8.71, 2.75, 36.06], [-8.04, 7.9, 35.91], [-9.62, 5.0, 34.79], [-7.01, 5.7, 34.51], [-9.02, 1.87, 33.39]], "relaxed_positions_A": [[-0.84, 2.19, 7.02], [-0.84, 5.81, 7.03], [-3.0, 2.04, 7.86], [-3.0, 5.95, 7.87], [-4.31, 3.99, 7.85], [-0.06, 4.0, 8.18], [-0.14, 0.01, 8.36], [-4.0, 7.99, 8.46], [-0.65, 4.0, 10.41], [-3.31, 3.99, 10.36], [-3.32, 0.0, 10.64], [-1.04, 0.0, 10.84], [-6.56, 2.01, 11.6], [-6.56, 5.98, 11.6], [-4.17, 1.82, 11.72], [-4.17, 6.17, 11.72], [-0.89, 2.17, 13.85], [-0.89, 5.81, 13.85], [-3.28, 1.99, 13.98], [-3.28, 6.0, 13.98], [-4.32, 3.99, 14.77], [-0.05, 3.99, 14.97], [-0.02, 0.0, 15.14], [-3.93, 0.0, 15.16], [-0.65, 3.99, 17.18], [-3.3, 3.99, 17.21], [-3.33, 0.0, 17.38], [-1.04, 0.0, 17.58], [-6.56, 2.01, 18.37], [-6.56, 5.98, 18.37], [-4.17, 1.82, 18.5], [-4.17, 6.17, 18.5], [-0.89, 2.17, 20.62], [-0.89, 5.81, 20.62], [-3.28, 1.99, 20.75], [-3.28, 6.0, 20.75], [-4.32, 3.99, 21.54], [-0.05, 3.99, 21.74], [-0.02, 0.0, 21.92], [-3.93, 0.0, 21.94], [-0.65, 3.99, 23.96], [-3.3, 3.99, 23.98], [-3.33, 0.0, 24.15], [-1.04, 0.0, 24.35], [-6.56, 2.01, 25.14], [-6.56, 5.98, 25.14], [-4.17, 1.82, 25.27], [-4.17, 6.17, 25.27], [-0.89, 2.17, 27.4], [-0.89, 5.81, 27.4], [-3.25, 2.04, 27.5], [-3.27, 6.06, 27.52], [-4.24, 4.03, 28.36], [-0.02, 3.99, 28.53], [-12.83, 0.0, 28.46], [-4.17, 0.08, 28.5], [-0.78, 3.97, 30.87], [-3.49, 3.85, 30.91], [-3.45, 7.91, 30.62], [-1.18, 7.81, 30.83], [-6.56, 2.28, 32.21], [-7.76, 5.77, 32.34], [-4.09, 1.56, 32.18], [-4.62, 6.21, 31.63], [-7.4, 2.19, 7.02], [-7.39, 5.81, 7.03], [-9.56, 2.04, 7.86], [-9.56, 5.95, 7.87], [-10.87, 3.99, 7.85], [-6.61, 4.0, 8.18], [-6.7, 0.01, 8.36], [-10.55, 7.99, 8.46], [-7.2, 4.0, 10.41], [-9.87, 3.99, 10.36], [-9.88, 0.0, 10.64], [-7.6, 0.0, 10.84], [-13.11, 2.01, 11.6], [-13.11, 5.98, 11.6], [-10.73, 1.82, 11.72], [-10.73, 6.17, 11.72], [-7.45, 2.17, 13.85], [-7.45, 5.81, 13.85], [-9.83, 1.99, 13.98], [-9.83, 6.0, 13.98], [-10.87, 3.99, 14.77], [-6.61, 3.99, 14.97], [-6.58, 0.0, 15.14], [-10.49, 0.0, 15.16], [-7.21, 3.99, 17.18], [-9.86, 3.99, 17.21], [-9.89, 0.0, 17.38], [-7.59, 0.0, 17.58], [-13.11, 2.01, 18.37], [-13.11, 5.98, 18.37], [-10.73, 1.82, 18.5], [-10.73, 6.17, 18.5], [-7.45, 2.17, 20.62], [-7.45, 5.81, 20.62], [-9.83, 1.99, 20.75], [-9.83, 6.0, 20.75], [-10.87, 3.99, 21.54], [-6.61, 3.99, 21.74], [-6.58, 0.0, 21.92], [-10.49, 0.0, 21.94], [-7.21, 3.99, 23.96], [-9.86, 3.99, 23.98], [-9.89, 0.0, 24.15], [-7.59, 0.0, 24.35], [-13.11, 2.01, 25.14], [-13.11, 5.98, 25.14], [-10.73, 1.82, 25.27], [-10.73, 6.17, 25.27], [-7.45, 2.17, 27.4], [-7.45, 5.81, 27.4], [-9.93, 1.86, 27.52], [-9.84, 6.12, 27.51], [-10.89, 4.08, 28.26], [-6.54, 3.99, 28.45], [-6.88, 7.97, 28.93], [-10.33, 7.95, 28.91], [-7.26, 3.92, 30.63], [-9.54, 2.51, 30.04], [-11.31, 6.74, 32.61], [-7.8, 0.07, 31.46], [-0.64, 1.75, 32.14], [-0.38, 6.04, 32.22], [-11.2, 1.82, 31.91], [-10.02, 4.86, 32.16], [-11.16, 6.26, 46.78], [-11.9, 0.85, 46.33], [-0.33, 6.07, 45.36], [-9.5, 1.21, 45.19], [-10.75, 6.97, 44.13], [-11.98, 4.74, 43.26], [-11.33, 1.93, 43.01], [-12.97, 6.92, 41.84], [-10.34, 7.75, 41.56], [-12.39, 3.97, 40.63], [-11.17, 6.19, 39.7], [-11.82, 1.02, 39.43], [-0.34, 6.03, 38.27], [-9.52, 1.21, 38.0], [-10.78, 6.97, 37.12], [-11.97, 4.76, 36.08], [-11.33, 1.95, 35.92], [-12.97, 6.94, 34.8], [-10.33, 7.76, 34.55], [-12.3, 3.87, 33.37], [-1.33, 0.27, 46.78], [-2.06, 2.85, 46.33], [-3.61, 0.08, 45.36], [-12.78, 3.2, 45.19], [-0.92, 0.98, 44.13], [-2.15, 6.74, 43.26], [-1.49, 3.92, 43.01], [-3.13, 0.93, 41.84], [-0.5, 1.75, 41.56], [-2.56, 5.97, 40.63], [-1.34, 0.2, 39.7], [-1.98, 3.02, 39.43], [-3.61, 0.04, 38.27], [-12.8, 3.22, 38.0], [-0.92, 1.0, 37.11], [-2.16, 6.8, 36.13], [-1.5, 3.96, 35.9], [-3.08, 1.05, 34.77], [-0.47, 1.73, 34.5], [-2.73, 6.04, 33.56], [-4.61, 2.27, 46.78], [-5.34, 4.84, 46.33], [-6.89, 2.08, 45.36], [-2.95, 5.2, 45.19], [-4.2, 2.98, 44.13], [-5.43, 0.75, 43.26], [-4.77, 5.92, 43.01], [-6.41, 2.93, 41.84], [-3.78, 3.75, 41.56], [-5.84, 7.96, 40.63], [-4.61, 2.19, 39.7], [-5.26, 5.01, 39.43], [-6.89, 2.02, 38.25], [-2.96, 5.2, 38.01], [-4.17, 2.97, 37.09], [-5.42, 0.78, 36.08], [-4.77, 5.97, 35.95], [-6.38, 3.01, 34.81], [-3.79, 3.81, 34.46], [-5.99, 7.94, 33.44], [-7.88, 4.26, 46.78], [-8.62, 6.84, 46.33], [-10.17, 4.07, 45.36], [-6.22, 7.2, 45.19], [-7.48, 4.98, 44.13], [-8.71, 2.74, 43.26], [-8.05, 7.92, 43.01], [-9.69, 4.93, 41.84], [-7.06, 5.75, 41.56], [-9.11, 1.97, 40.63], [-7.89, 4.19, 39.7], [-8.54, 7.01, 39.43], [-10.17, 4.02, 38.25], [-6.24, 7.2, 38.02], [-7.46, 4.97, 37.13], [-8.7, 2.76, 36.07], [-8.04, 7.92, 35.94], [-9.63, 5.01, 34.78], [-7.03, 5.73, 34.57], [-9.02, 1.87, 33.4]], "largest_force_eV_per_A": 0.02}, "notes_on_the_results": {"warnings": ["The joined cell has rearranged, moving an atom of Si in Cu₂CdSiSe₄ by 2.5 Å, and another search could end elsewhere.", "The crystals have begun to react or mix, and the values include that. These atoms have lost at least half of their shortest bonds to their own crystal, and are bonded to the other: 1 Se of Cu₂CdSiSe₄ (from Cu to Hf), 1 Si of Cu₂CdSiSe₄ (from Se to Ge) and 1 Se of Cu₂CdSiSe₄ (from Si to Hf)."]}, "run_times": ["structure search with the learned potential PET-MAD and D3 (208 atoms): 363 s on 16 vCPUs (AMD EPYC).", "r²SCAN+rVV10 potentials and edges of a bulk crystal in our DFT code (16 atoms): 9 s on 16 vCPUs (AMD EPYC).", "HSE06 band edges of a bulk crystal in our DFT code (16 atoms): 16 s on 16 vCPUs (AMD EPYC).", "r²SCAN+rVV10 relaxation of a slab in our DFT code, 5 runs (80 to 208 atoms): 122 to 3,050 s each on 16 vCPUs (AMD EPYC, Intel Xeon).", "r²SCAN+rVV10 single point of a slab in our DFT code, 2 runs (208 atoms): 816 to 1,005 s each on 60 vCPUs (Intel Xeon).", "r²SCAN+rVV10 single point of a slab in our DFT code, 3 runs (80 to 128 atoms): 145 to 228 s each on 16 vCPUs (AMD EPYC, Intel Xeon)."]}